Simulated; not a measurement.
{"formula": "Mn3C2", "space_group": "Pnma", "property": "a calculation that gave no result", "of": {"calculation": "magnetocrystalline anisotropy", "settings": {"functional": "r2SCAN", "self-consistent": false}}, "method": {"name": "magnetocrystalline anisotropy, for the crystal as relaxed in r²SCAN", "program": "dft"}, "notes": ["The remaining notes are on the crystal's structure and ground state.", "A non-collinear magnetic order, of which none was calculated, may be lower.", "r²SCAN can give a metal moments that are too large, or that the real one lacks, and can choose the wrong order."], "caution": "The crystal's structure or ground state is in some doubt; see the notes after the results.", "structure": {"cell": {"a": 5.724, "b": 2.84, "c": 11.264}, "sites": [["Mn", "4c", 0.0379, 0.25, 0.0979], ["Mn", "4c", 0.1656, 0.25, 0.7286], ["Mn", "4c", 0.3648, 0.25, 0.9281], ["C", "4c", 0.0993, 0.25, 0.2856], ["C", "4c", 0.2337, 0.25, 0.5445]], "relaxed_in": "r²SCAN", "starting_structure": "a guess, made by putting other elements into another crystal's structure, and relaxing or resizing it with learned potentials"}, "ground_state": {"method": "r²SCAN", "program": "dft", "energy_above_hull_meV_per_atom": 86, "magnetic_order": "antiferromagnetic", "kind_of_order_is_decided_in_this_method": false}, "notes_on_the_results": {"notes": ["The anisotropy is not settled, since the spins' response to spin–orbit coupling comes out unstable. An unstable response may be the method's fault, or the calculated collinear order may be no minimum.", "The remaining notes are on the crystal's structure and ground state.", "The magnetic order is undecided, since the lowest states are too close to rank with confidence.", "In its magnetic order, a distortion strains the crystal by up to 0.5% and shifts atoms by up to 0.02 Å, which is averaged out in the structure that is given."]}, "run_times": {"this_calculation": ["r²SCAN single point with force-theorem magnetic anisotropy, stopped by an error, 3 runs (20 atoms, 200 k-points, spin-polarised): 2.8 to 5.6 min each on 16 vCPUs (AMD EPYC), summing to 11 min."]}}